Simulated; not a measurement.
{"series": "The 180° wall on (010), with the tetragonal pattern reversed and the polar layers in register, which is locally Pbca, moving so that the threefold oxygens pass through the cations' plane, into the next tetrahedron along c, in ZrO₂, on its own relaxed lattice, with a defect at (0, 0, 0) and (0.25, −0.25, −0.25) of the non-polar parent's cell, in a supercell of 168 sites", "what_changes": "the defect", "about": "These values are gathered from the members' own records, and the series may have further members that aren't given here. A pair of members is compared in the methods that have both. The methods disagree on it if two put it in opposite orders, each by more than any stated margin, and it's otherwise too close to tell if one is within that margin. Signs are counted likewise. A percentage is null where the mean size is within the margin. Agreement between methods doesn't show that they're right.", "quantities": [{"quantity": "the defect's binding energy to the wall, in eV", "methods_and_checks": ["Plane-wave PAW DFT at 0 K in the DFT code. The structures are r²SCAN+rVV10's, and the other methods are single points on those, scaled to their own lattices. No measured binding energy was found. In cells of 1.5 to 2.25 times the area, those of 54 cases in wurtzites changed on average by 7% of their mean size (one more took another form), three in PbTiO₃ by 27% and nine in HfO₂ by 23%."], "members": [{"member": "Al in place of Zr paired with a vacancy of O, with a charge of +1", "note": "Deep in B the defect shifted 1 of the rows beside it by over a third of a reversal. ", "r²SCAN+rVV10": -0.006, "r²SCAN": -0.005, "PBEsol": -0.004, "LDA": -0.006, "HSE06": -0.005}, {"member": "Y in place of Zr paired with a vacancy of O, with a charge of +1", "note": "Deep in B the defect shifted 1 of the rows beside it by over a third of a reversal. In 2 of the 6 relaxed structures, which are marked below, a host atom lies over 1 Å from its place in the clean cell, so the defect has changed its form there. Any value that rests on them includes that change, which in so narrow a cell can take in a whole layer of oxygen. Such a layer can be half reversed, so the wall's stated distances are then only nominal, a lower form at one place may have been refused as another's, and one step's barrier isn't like for like with other defects'.", "r²SCAN+rVV10": -0.061, "r²SCAN": -0.064, "PBEsol": -0.057, "LDA": -0.054, "HSE06": -0.065}], "agreement": {"margin": 0.02, "all methods": {"on_each_member's_sign": {"agree": 1, "disagree": 0, "too_close_to_tell": 1}, "on_each_pair's_order": {"agree": 1, "disagree": 0}}, "r²SCAN against r²SCAN+rVV10": {"on_each_member's_sign": {"agree": 1, "disagree": 0, "too_close_to_tell": 1}, "on_each_pair's_order": {"agree": 1, "disagree": 0}, "mean_difference": -0.001, "mean_absolute_difference_as_percent_of_the_mean_size": 6.0, "mean_absolute_difference_in_changes_between_members_as_percent_of_their_mean_size": 7.3}, "PBEsol against r²SCAN+rVV10": {"on_each_member's_sign": {"agree": 1, "disagree": 0, "too_close_to_tell": 1}, "on_each_pair's_order": {"agree": 1, "disagree": 0}, "mean_difference": 0.003, "mean_absolute_difference_as_percent_of_the_mean_size": 9.0, "mean_absolute_difference_in_changes_between_members_as_percent_of_their_mean_size": 3.6}, "LDA against r²SCAN+rVV10": {"on_each_member's_sign": {"agree": 1, "disagree": 0, "too_close_to_tell": 1}, "on_each_pair's_order": {"agree": 1, "disagree": 0}, "mean_difference": 0.0035, "mean_absolute_difference_as_percent_of_the_mean_size": 10.4, "mean_absolute_difference_in_changes_between_members_as_percent_of_their_mean_size": 12.7}, "HSE06 against r²SCAN+rVV10": {"on_each_member's_sign": {"agree": 1, "disagree": 0, "too_close_to_tell": 1}, "on_each_pair's_order": {"agree": 1, "disagree": 0}, "mean_difference": -0.0015, "mean_absolute_difference_as_percent_of_the_mean_size": 7.5, "mean_absolute_difference_in_changes_between_members_as_percent_of_their_mean_size": 9.1}}}, {"quantity": "the highest climb to pass the defect, in the harder direction, less the clean wall's barrier, in eV", "methods_and_checks": ["Plane-wave PAW DFT at 0 K in the DFT code. The structures are r²SCAN+rVV10's, and the other methods are single points on those, scaled to their own lattices. These barriers are for a periodic cell, and none has been checked against a measurement. In AlN eight defects' effects on one changed by 100% of their mean size, on average, in a cell of twice the area."], "members": [{"member": "Al in place of Zr paired with a vacancy of O, with a charge of +1", "note": "Deep in B the defect shifted 1 of the rows beside it by over a third of a reversal. Band 3 has more humps than its images resolve, so a lower form or path may have been missed. Band 2 has a well on its way. Between its images the highest climbs, upwards and downwards, are 1.15 and 0.48 eV in r²SCAN+rVV10, while the other values count only its top and its ends. Switching carries one part of the defect along, and a wall that leaves it behind wasn't calculated.", "r²SCAN+rVV10": 0.935, "r²SCAN": 0.911, "PBEsol": 0.872, "LDA": 0.925, "HSE06": 0.927}, {"member": "Y in place of Zr paired with a vacancy of O, with a charge of +1", "note": "Deep in B the defect shifted 1 of the rows beside it by over a third of a reversal. In 2 of the 6 relaxed structures, which are marked below, a host atom lies over 1 Å from its place in the clean cell, so the defect has changed its form there. Any value that rests on them includes that change, which in so narrow a cell can take in a whole layer of oxygen. Such a layer can be half reversed, so the wall's stated distances are then only nominal, a lower form at one place may have been refused as another's, and one step's barrier isn't like for like with other defects'. Band 3 has more humps than its images resolve, so a lower form or path may have been missed. Switching carries one part of the defect along, and a wall that leaves it behind wasn't calculated.", "r²SCAN": 0.733, "PBEsol": 0.693, "LDA": 0.8, "HSE06": 0.752}]}]}